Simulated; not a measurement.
{"material": "Pnma Fe₃C(010) on R-3c Al₂O₃(01-12)", "family": "metals on semiconductors and insulators", "design": {"substrate": "Al2O3", "film": "Fe3C", "fit": 1}, "method": "One abrupt interface between two stoichiometric slabs in vacuum, at 0 K, with the film strained to the substrate. Indices are on the axes of each space group's standard setting. Each crystal was relaxed beforehand in r²SCAN+rVV10 in VASP. The learned potential PET-MAD ranked its faces and endings, and with D3 chose the arrangement, and but for magnetic metals and some other magnets set the film's thinning and inner displacements and each slab's far face, which DFT holds as they are. r²SCAN+rVV10 in our DFT code (PAW, 480 eV, dipole correction) relaxed up to 6 Å on each side of the interface, and the same atoms of each slab alone, for up to three pairs of endings. The values are those of the pair with the highest work of separation less the cost of its two cuts, which is the potential's less what the bare slabs gain in DFT. Band edges are those of the unstrained bulk crystals in HSE06, plus any spin–orbit shift from r²SCAN in VASP, lined up by the atoms' potentials in each slab's middle, and followed to the interface along any field there.", "check_against_measurements": {"summary": "The barriers were compared with published measurements on 249 pairs, whatever face was measured and with a pair's two barriers related by its measured gap, and were 0.45 eV off for electrons and 0.53 for holes (root mean square), with the largest misses on wide gaps. Their differences between two substrates under one metal beat predicting none, though for electrons only narrowly without the gaps of over 5 eV, but those between two metals on one substrate didn't: they were 0.44 eV off against 0.38, though 70% of those measured at 0.2 eV or more had the right sign. The works were compared with those of 62 pairs, mostly from liquid drops on ceramics or glass and then raised by 28% (the median by which the solid metals' calculated surface energies exceed their liquids' measured surface tensions), and were 0.76 J/m² too high on average, most of all on nitrides, SiC and diamond, and their differences were worse than predicting none (1.04 against 0.54 J/m²). The dipole is unchecked. Where two metals' barriers were calculated to differ by 0.65 eV or more, the measured difference was typically a third of that, so a ranking of metals is the calculation's, and may not hold in real contacts. The 25 electron barriers that were calculated at 0.6 eV or less, with 1.5 eV or more for holes, were 0.5 eV too low on average. About a fifth of the library was added after this comparison: most of its magnets, ordered alloys and semimetals, every crystal of over 24 atoms, and those with Pr, Nd or a noble gas. Eleven electron barriers with those metals, seven of them Cr's, were then 0.77 eV off, or 0.43 without Cr on BN, which was 2.2 eV too low. Three more were stopped unfinished.", "properties": {"electron barrier": {"bar": "missed, with an error in a change of substrate of 0.63 eV, against a bar of 0.40 and 1.31 for predicting no change", "least_change_taken_as_resolved": "0.65 eV"}, "hole barrier": {"bar": "missed, with an error in a change of substrate of 0.80 eV, against a bar of 0.40 and 1.71 for predicting no change", "least_change_taken_as_resolved": "0.8 eV"}}, "failed": {"a barrier's change between two metals on one substrate": "an error of 0.44 eV, against a bar of 0.40 and 0.38 for predicting no change", "work of separation": "an error in a change of 1.04 J/m², against a bar of 0.45 and 0.54 for predicting no change"}}, "known_limit": "Against measurements of liquid metals on crystals with a gap, this method's works of separation did worse than predicting no change. They are those of ideal, clean faces, and can be many times the measured ones, above all on diamond, SiC and nitrides. Our DFT code often warns that a k-mesh, which is shifted off Γ, lacks the crystal's symmetry. For 107 bulk crystals with that warning, the HSE06 gaps were within 0.1 eV of VASP's. Its effect on the slabs is untested.", "warnings": ["r²SCAN often makes a magnetic metal's moments too large, as it may Fe₃C's.", "Nothing tests how far the two crystals would react in time, or whether this interface could be grown. Other faces, endings or oxygen contents can give very different values."], "substrate": {"formula": "Al2O3", "space_group": "R-3c", "lattice_lengths_A": [4.749, 4.749, 12.952], "face": "(01-12)", "cells_in_the_ending": 1, "outer_planes_before_relaxing": "O₂, Al₂ at 0.4 Å, O₂ at 1.1 Å, Al₂ at 1.8 Å", "on_the_relaxed_bare_face": "each element's outermost atom lies at a depth of 0.0 Å for O and 0.4 Å for Al", "hse06_gap_eV": 8.2, "r2scan_rvv10_gap_without_spin_orbit_coupling_eV": 7.18, "spin_orbit_coupling_included": false, "bare_ionisation_energy_eV": 8.26, "bare_electron_affinity_eV": 0.06}, "film": {"formula": "Fe3C", "space_group": "Pnma", "lattice_lengths_A": [5.168, 6.52, 4.538], "face": "(010)", "cells_in_the_ending": 1, "outer_planes_before_relaxing": "Fe₂C₂, Fe₂ at 1.2 Å, Fe₂ at 2.0 Å", "on_the_relaxed_bare_face": "each element's outermost atom lies at a depth of 0.0 Å for Fe and 0.2 Å for C", "note": "The lattice lengths are the unstrained crystal's, and the bare levels the strained film's.", "bare_work_function_eV": 4.31}, "fit": "1 cell of Fe₃C(010) on 1 of Al₂O₃(01-12), with [001] along [2-1-10], in 24.3 Å² and 82 atoms; the film is strained by +4.6% and −1.0% in the plane and −2.0% along its normal", "values": {"electron_barrier_eV": 4.3, "hole_barrier_eV": 3.89, "work_of_separation_J_per_m2": 2.12, "shortest_distance_across_A": 1.96, "interface_dipole_eV": -0.06}, "standard_errors": {"work_of_separation_J_per_m2": 0.11, "electron_barrier_eV": 0.46, "hole_barrier_eV": 0.46, "interface_dipole_eV": 0.48, "shortest_distance_across_A": 0.12}, "definitions": {"electron_barrier_eV": "The substrate's conduction edge less the Fermi level.", "hole_barrier_eV": "The Fermi level less the substrate's valence edge.", "work_of_separation_J_per_m2": "The energy to part the interface into two relaxed slabs, with the film still strained.", "shortest_distance_across_A": "The shortest distance between an atom of the substrate and one of the film.", "interface_dipole_eV": "How far joining raises the film's levels against the substrate's, from where a common vacuum level puts them.", "standard_errors": "Rough allowances for tied endings, a field in a slab, charge in r²SCAN's bands or a semimetal's gap on the k-mesh. They aren't statistical, and leave out the method's own error."}, "search": ["the learned potential PET-MAD, with D3's dispersion, relaxed 48 placings of 3 pairs of endings, and has a work of separation of 2.91 J/m² for this one", "Al₂O₃ ends, before relaxing and in one cell of its face, in O₂, Al₂ at 0.4 Å, O₂ at 1.1 Å, Al₂ at 1.8 Å", "Fe₃C ends, before relaxing and in one cell of its face, in Fe₂C₂, Fe₂ at 1.2 Å, Fe₂ at 2.0 Å", "the potential has no spin, and was given Cr in place of Fe", "in the search, magnetic Fe₃C kept its bulk's structure throughout"], "other_endings": ["in the same DFT with Fe₃C ending in Fe₂, Fe₂ at 0.8 Å, Fe₂C₂ at 2.0 Å, which ranks 0.45 J/m² behind: electron barrier 3.69 eV, hole barrier 4.51 eV, dipole +0.60 eV and work of separation 2.41 J/m², with a bare work function of 4.36 eV for Fe₃C and Fe–O nearest across (its joined cell's furthest atom, of Fe, moved 0.28 Å)", "in the same DFT with Fe₃C ending in Fe₂, Fe₂C₂ at 1.2 Å, Fe₂ at 2.5 Å, which ranks 0.91 J/m² behind: electron barrier 3.38 eV, hole barrier 4.82 eV, dipole +0.90 eV and work of separation 1.91 J/m², with a bare work function of 4.34 eV for Fe₃C and Fe–O nearest across (its joined cell's furthest atom, of Fe, moved 0.19 Å)", "another pair of endings ties with the first, in this ranking or in the potential's alone, so its values could have come first"], "bonding": "shortest distance across 1.96 Å (Fe–O, the film's atom first); contacts within 1.17 times their covalent radii and 0.7 Å of both atoms' shortest: Fe–O 8.2 per nm² at 1.96 Å, C–Al 8.2 per nm² at 2.27 Å", "magnetism": ["bulk Fe₃C is ferromagnetic, with 2.4 to 2.5 µB on Fe and 7.0 µB for each formula unit, which came lowest from 7 collinear starts in VASP's r²SCAN before it was relaxed, by 139 meV for each magnetic atom; longer and non-collinear orders weren't tried, and the real crystal's may differ", "in our DFT code's spheres, which differ from VASP's, its magnetic atoms nearest the interface have 2.3 to 2.7 µB on Fe, against 2.2 to 2.5 µB on Fe at the bare face; inside the slab they have 2.4 to 2.5 µB on Fe", "with spins started as in the bulk, the joined cell has 59.5 µB, and its parts 59.3"], "moments_of_the_structures_atoms_bohr_magnetons": [0.0, 0.0, -0.0, -0.0, 0.0, 0.0, -0.0, -0.0, 0.0, 0.0, 0.0, 0.0, -0.0, -0.0, 0.0, 0.0, 0.0, 0.0, 0.0, 0.0, 0.0, 0.0, 0.0, 0.0, 0.0, 0.0, 0.0, 0.0, 0.0, 0.0, 0.0, 0.0, 0.0, 0.0, 0.0, 0.0, 0.0, 0.0, 0.0, 0.0, 0.0, 0.0, 0.0, 0.0, 0.0, 0.0, 0.01, 0.01, 0.05, 0.05, 3.06, 3.06, 2.53, 2.53, 2.46, 2.46, -0.16, -0.16, 2.35, 2.35, 2.35, 2.35, 2.54, 2.54, -0.16, -0.16, 2.35, 2.35, 2.4, 2.4, 2.55, 2.55, -0.15, -0.15, 2.16, 2.16, 2.27, 2.27, 2.69, 2.69, -0.11, -0.11], "structure": {"cell_A": [[4.749, 0.0, 0.0], [0.0, 5.115, 0.0], [0.0, 0.0, 43.2]], "symbols": "O O Al Al O O Al Al O O O O Al Al O O Al Al O O O O Al Al O O Al Al O O O O Al Al O O Al Al O O O O Al Al O O Al Al O O Fe Fe Fe Fe Fe Fe C C Fe Fe Fe Fe Fe Fe C C Fe Fe Fe Fe Fe Fe C C Fe Fe Fe Fe Fe Fe C C", "substrate_atoms": 50, "positions_from_the_learned_potential_A": [[3.14, 1.02, 6.9], [3.98, 3.57, 6.9], [4.61, 0.12, 7.31], [2.51, 2.68, 7.31], [1.44, 4.15, 7.81], [0.93, 1.6, 7.81], [2.36, 0.47, 8.59], [0.02, 3.03, 8.59], [4.01, 4.85, 9.04], [3.11, 2.29, 9.04], [0.74, 3.12, 10.31], [1.64, 0.56, 10.31], [2.38, 2.35, 10.7], [4.75, 4.91, 10.7], [3.83, 1.23, 11.41], [3.29, 3.79, 11.41], [0.0, 2.68, 12.11], [2.37, 0.12, 12.11], [1.65, 1.91, 12.47], [0.73, 4.47, 12.47], [3.1, 0.21, 13.81], [4.02, 2.76, 13.81], [4.75, 4.55, 14.17], [2.37, 2.0, 14.17], [1.45, 3.44, 14.88], [0.92, 0.88, 14.88], [2.37, 4.88, 15.59], [0.0, 2.32, 15.59], [4.02, 4.11, 15.94], [3.1, 1.56, 15.94], [0.73, 2.41, 17.29], [1.65, 4.97, 17.29], [2.37, 1.64, 17.64], [4.75, 4.2, 17.64], [3.83, 0.53, 18.35], [3.29, 3.08, 18.35], [0.0, 1.97, 19.05], [2.37, 4.53, 19.05], [1.65, 1.21, 19.43], [0.73, 3.76, 19.43], [3.08, 4.6, 20.74], [4.04, 2.04, 20.74], [4.72, 3.84, 21.12], [2.4, 1.29, 21.12], [1.45, 2.7, 21.91], [0.92, 0.14, 21.9], [2.36, 4.19, 22.57], [0.02, 1.63, 22.57], [3.97, 3.35, 22.81], [3.15, 0.79, 22.81], [0.77, 0.06, 36.3], [1.6, 2.62, 36.3], [3.98, 1.86, 35.52], [3.15, 4.41, 35.52], [1.6, 1.16, 34.31], [0.77, 3.71, 34.31], [2.67, 2.88, 34.31], [4.45, 0.32, 34.31], [3.15, 4.41, 33.11], [3.98, 1.86, 33.11], [1.6, 2.62, 32.32], [0.77, 0.06, 32.32], [3.15, 0.76, 31.12], [3.97, 3.32, 31.12], [2.08, 4.16, 31.12], [0.3, 1.6, 31.12], [0.77, 0.06, 29.91], [1.6, 2.62, 29.91], [3.98, 1.86, 29.13], [3.15, 4.41, 29.13], [1.6, 1.16, 27.92], [0.77, 3.71, 27.92], [2.67, 2.88, 27.92], [4.45, 0.32, 27.92], [3.15, 4.41, 26.72], [3.98, 1.86, 26.72], [1.6, 2.62, 25.93], [0.77, 0.06, 25.93], [3.15, 0.76, 24.73], [3.97, 3.32, 24.73], [2.08, 4.16, 24.73], [0.3, 1.6, 24.73]], "relaxed_positions_A": [[3.14, 1.02, 6.9], [3.98, 3.57, 6.9], [4.61, 0.12, 7.31], [2.51, 2.68, 7.31], [1.44, 4.15, 7.81], [0.93, 1.6, 7.81], [2.36, 0.47, 8.59], [0.02, 3.03, 8.59], [4.01, 4.85, 9.04], [3.11, 2.29, 9.04], [0.74, 3.12, 10.31], [1.64, 0.56, 10.31], [2.38, 2.35, 10.7], [4.75, 4.91, 10.7], [3.83, 1.23, 11.41], [3.29, 3.79, 11.41], [0.0, 2.68, 12.11], [2.37, 0.12, 12.11], [1.65, 1.91, 12.47], [0.73, 4.47, 12.47], [3.1, 0.21, 13.81], [4.02, 2.76, 13.81], [4.75, 4.55, 14.17], [2.37, 2.0, 14.17], [1.45, 3.44, 14.88], [0.92, 0.88, 14.88], [2.37, 4.88, 15.59], [0.0, 2.32, 15.59], [4.02, 4.11, 15.94], [3.1, 1.56, 15.94], [0.73, 2.41, 17.29], [1.65, 4.97, 17.29], [2.37, 1.64, 17.64], [4.75, 4.2, 17.64], [3.83, 0.53, 18.34], [3.29, 3.09, 18.35], [0.0, 1.97, 19.06], [2.37, 4.53, 19.06], [1.64, 1.21, 19.43], [0.73, 3.76, 19.43], [3.08, 4.6, 20.74], [4.04, 2.04, 20.74], [4.73, 3.84, 21.13], [2.39, 1.29, 21.13], [1.45, 2.71, 21.93], [0.92, 0.15, 21.92], [2.38, 4.2, 22.57], [-0.0, 1.64, 22.57], [3.98, 3.36, 22.82], [3.14, 0.8, 22.82], [0.77, 0.05, 36.27], [1.6, 2.61, 36.27], [3.98, 1.85, 35.49], [3.14, 4.4, 35.49], [1.6, 1.15, 34.28], [0.77, 3.7, 34.28], [2.67, 2.87, 34.28], [4.45, 0.31, 34.28], [3.14, 4.4, 33.08], [3.98, 1.85, 33.08], [1.6, 2.61, 32.29], [0.77, 0.05, 32.29], [3.15, 0.75, 31.09], [3.97, 3.31, 31.09], [2.08, 4.15, 31.09], [0.29, 1.59, 31.09], [0.77, 0.05, 29.88], [1.6, 2.61, 29.88], [4.0, 1.85, 29.11], [3.12, 4.41, 29.11], [1.56, 1.14, 27.82], [0.81, 3.69, 27.82], [2.65, 2.83, 27.92], [4.47, 0.27, 27.92], [3.14, 4.39, 26.73], [3.98, 1.83, 26.73], [1.62, 2.6, 25.75], [0.75, 0.04, 25.75], [3.08, 0.81, 24.77], [4.04, 3.37, 24.77], [2.17, 4.18, 24.84], [0.2, 1.62, 24.84]], "largest_force_eV_per_A": 0.059}, "run_times": ["structure search with the learned potential PET-MAD and D3 (82 atoms): 294 s on 16 vCPUs (AMD EPYC).", "r²SCAN+rVV10 potentials and edges of a bulk crystal in our DFT code (10 atoms): 8 s on 16 vCPUs (AMD EPYC).", "HSE06 band edges of a bulk crystal in our DFT code (10 atoms): 20 s on 16 vCPUs (Intel Xeon).", "r²SCAN+rVV10 relaxation of a slab in our DFT code, 7 runs (32 to 82 atoms): 34 to 714 s each on 16 vCPUs (AMD EPYC, Intel Xeon).", "r²SCAN+rVV10 single point of a slab in our DFT code, 7 runs (32 to 82 atoms): 41 to 284 s each on 16 vCPUs (AMD EPYC, Intel Xeon)."]}